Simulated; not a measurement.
{"film": "amorphous InGaZnO₄", "defect": "an added N₂ molecule", "series": "N₂ molecules in amorphous InGaZnO₄, from site to site", "method": "Plane-wave PAW DFT in our DFT code, at the one k-point (¼, ¼, ¼) and at the film's own fixed lattice. r²SCAN found the structures, with the middle of a smooth cutoff at 330 eV in the searches and then at 540 eV. HSE06, DD-PBE0 and HISS are single points at those structures, at 510 eV. DD-PBE0 has 1/ε∞ = 0.276 of exact exchange, by the film's calculated ε∞, and HISS is a double range-separated hybrid. An even number of electrons was relaxed without spin, and then tested for a lower magnetic state in r²SCAN, but not in the hybrids. \"HSE06, relaxed\" is no single point, but has each structure converged again in HSE06. At each charge DFT relaxed starting structures about the site. Where a first round of those gave a form of the wanted sort, with an even number of electrons, a learned potential proposed more. The lowest form of that sort was taken, which needn't be the lowest in the cell. Where hops were searched, it then settled, step by step, into any lower minimum that it reaches with its charge kept, either over less than 0.2 eV or, if that minimum is no hop away, by a way no higher than its lowest hop. The film wasn't annealed about it. Only whole, neutral N₂ was searched. The first starts lay within about 3.5 Å of the chosen O, and were followed wherever they relaxed to. No dispersion correction was added, which would lower a molecule's energy in the film. Its turning and rattling are treated as harmonic vibrations, which is crude in a wide void. A formation energy counts from the free molecule at rest. The edges are from a 2×2×2 mesh through Γ. Electrons that spread over more than a quarter of the atoms are the band's, and give no value. Atoms' charges and spins, lengths and harmonic wavenumbers are r²SCAN's, the last with all but the defect's own atoms held. A free energy adds the ideal gases, those atoms' modes and an O₂'s spin states, less the chosen O's three modes for each O of the film that those atoms include or replace, and no other change in the film's vibrations or edges. To see whether the glass itself had relaxed, each of r²SCAN's forms was undone and relaxed, which can miss a gain. A form one hop away wasn't, and may include one. It's the end of a hop that was recorded, and others may end lower. In, Ga and Zn count as bonded to O, F or N within 2.65, 2.35 and 2.5 Å, and to Cl within 0.35 more. Two anions are bonded within 2.1 Å, or 2.3 with Cl. A metal's count of O leaves out an added O₂. Its bond to O is broken or made if it passes that length by 0.15 Å on both sides. Coordinates are in Å from the middle of the defect's anions, or from the O that has most of a lone hole, as are a form's distances to the chosen site and to other forms. The film's change leaves out any atom that is added or taken out, with its bonds.", "film's_making": "The film is modelled by 8 cubic, periodic and stoichiometric cells of 168 atoms, with no surface and no hydrogen of their own. A learned potential cooled each from a melt, at 10 K/ps from 1,900 to 700 K, at no pressure. r²SCAN relaxed the cells to zero pressure, though a cube keeps a shear stress of about 1 GPa, and aged them: it put a vacancy (neutral, and +2) or a proton at each O, or a hydride beside each metal atom, relaxed, undid that and relaxed again, and kept any form that was over 0.04 eV lower with no O–O or metal–metal bond. A wider search can still find lower ones. A sputtered or ALD film isn't made so, and its structure may differ.", "known_errors": "At 30 sites of ten such defects in three compositions, r²SCAN's search was repeated with up to twice the starts and other random shakes. Of their 55 forms, 51 kept their energy within 0.05 eV. The other four differed by 0.3 to 0.5 eV (20 to 35% of r²SCAN's mean gap), two each way, so a search can miss a lower form. In cells four times as large, relaxed again in r²SCAN at the lower cutoff and with no new search, 55 formation energies moved by 0.13 eV, and 39 levels by 0.12 (root mean squares; both about 9% of that gap). Those of charged added O, of two holes and of two trapped electrons moved by up to 0.5. At the same structures, 16 r²SCAN levels differed in VASP by 0.04 eV, and 47 formation energies by 0.08 (root mean squares; 3 and 6% of that gap).", "lab_check": "No energy or level of this defect in an amorphous film was compared with a measurement, so those and their trends with composition are unchecked.", "cell": {"atoms": "In24 Ga24 Zn24 O96", "side_Å": 12.92, "film's_density_g/cm³": 5.84}, "site": "cell 8, site 85, an O that was chosen beside its cell's widest void", "cell's_gap_eV": {"r²SCAN": 1.45, "HSE06": 2.57, "DD-PBE0": 3.51, "HISS": 3.45, "HSE06, relaxed": 2.63}, "charges": [{"charge": "0", "starting_structures": "27", "it_is": "an N₂ molecule", "bonds": ["N–N at 1.096 Å"], "its_anions": [{"atom": "N", "its_metals_(and_how_many_O_each_has)": "none", "Bader_charge_e": -0.01}, {"atom": "N", "its_metals_(and_how_many_O_each_has)": "Zn at 2.38 Å (3 O)", "Bader_charge_e": -0.08}], "from_the_chosen_site_Å": 2.28, "film's_change": {"furthest_move": "O by 0.63 Å", "move_over_0.5_Å": "1 O and 1 Zn", "bonds_broken": "1 Zn–O", "bonds_made": "1 In–O and 1 Zn–O"}, "its_own_atoms'_wavenumbers_cm⁻¹": [2366, 302, 208, 188, 176, 115], "formation_energy_eV": {"r²SCAN": 1.09, "HSE06": 1.51, "DD-PBE0": 1.48, "HISS": 1.4, "HSE06, relaxed": 1.51}, "to_add_for_a_free_energy_eV": {"against": "1 bar of N₂"}}], "note_on_the_runs": "A run of rough relaxations has up to four, with the time of all and the steps of the longest.", "run_times": ["rough r²SCAN relaxations of a search, in our DFT code, 8 runs (168 to 170 atoms): 93 to 1,471 s each on 4 vCPUs (AMD EPYC, Intel Xeon).", "relaxations with a learned potential, and not DFT (170 atoms): 5 s on one shared H100.", "r²SCAN relaxation and single point, in our DFT code (170 atoms): 584 s on 8 vCPUs (Intel Xeon).", "single points in HSE06, DD-PBE0, HISS, with the search for lower states, in our DFT code (170 atoms): 48 s on one H100.", "HSE06 relaxation and single point, in our DFT code (170 atoms): 28 s on one H100.", "r²SCAN force constants by finite differences, in our DFT code, 2 runs (168 to 170 atoms): 452 to 1,212 s each on 8 vCPUs (Intel Xeon).", "the molecule N₂ in each method, with its modes, in our DFT code (2 atoms): 578 s on 8 vCPUs (Intel Xeon).", "rough r²SCAN relaxations of a search, in our DFT code (168 atoms): 45 s on 8 vCPUs (AMD EPYC).", "r²SCAN relaxation and single point, in our DFT code (168 atoms): 18 s on one H100.", "single points in HSE06, DD-PBE0, HISS, with the search for lower states, in our DFT code (168 atoms): 57 s on one H200.", "HSE06 relaxation and single point, in our DFT code (168 atoms): 29 s on one H200.", "single points in r²SCAN, HSE06, DD-PBE0, HISS, with the search for lower states, in our DFT code (168 atoms): 133 s on one H100.", "single points in HSE06, with the search for lower states, in our DFT code (168 atoms): 36 s on one H200."]}